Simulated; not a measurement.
{"formula": "Ca4GeSi", "space_group": "R-3m", "property": "effective masses", "method": {"name": "r²SCAN without spin–orbit coupling or phonons, as the bare bands' conductivity masses, averaged over each edge's carriers at 300 K", "program": "The DFT code and BoltzTraP2 26.3.1", "known_error": "In our tests against HSE06 with spin–orbit coupling, r²SCAN's mean masses were 8% off for the electrons of 12 semiconductors and 13% off for the holes of nine, which were mostly too light."}, "notes": ["A carrier's mass is the harmonic mean over directions.", "The distance to the next band is the least at one k-point, among the states within 0.1 eV of the edge.", "Coordinates of k are in the reciprocal axes of the conventional cell."], "values": {"electron_mass_mₑ": 0.49, "electron_density_of_states_mass_mₑ": 0.96, "effective_density_of_conduction_states_at_300_K_per_cm3": 2.4e+19, "conduction_bottom_at": "zone-boundary point k = (0, 0.5, 1)", "distance_to_the_next_conduction_band_eV": 1.32, "hole_mass_mₑ": 2.5, "hole_masses_by_direction_mₑ": {"in the ab plane": 2.4, "along c": 3.0}, "hole_density_of_states_mass_mₑ": 19, "effective_density_of_valence_states_at_300_K_per_cm3": 2.1e+21, "valence_top_at": "zone-boundary point k = (0, 0.5, 1)", "distance_to_the_next_valence_band_eV": 0.0}, "structure": {"cell": {"a": 5.068, "c": 24.827}, "sites": [["Ca", "6c", 0, 0, 0.1251], ["Ca", "6c", 0, 0, 0.3751], ["Ge", "3a", 0, 0, 0], ["Si", "3b", 0, 0, 0.5]], "relaxed_in": "r²SCAN", "starting_structure": "a guess, made by putting other elements into another crystal's structure, and relaxing or resizing it with learned potentials"}, "ground_state": {"method": "r²SCAN", "program": "dft", "energy_above_hull_meV_per_atom": 0, "magnetic_order": "none"}, "notes_on_the_results": {"notes": ["The remaining notes are on the crystal's structure and ground state.", "At its size, the gap in r²SCAN is typically 20 to 40% too narrow, by our tests, and can be under half the real one."]}, "run_times": {"this_property": ["r²SCAN single point with band energies, 2 runs (6 atoms, 108 k-points): 6 s (bands at 1 k-point) and 10 s (bands at 35 k-points) on 4 vCPUs (AMD EPYC).", "r²SCAN single point with band energies, 5 runs (6 atoms, 108 k-points): from 5 s (bands at 266 k-points) to 12 s (bands at 320 k-points) on 16 vCPUs (AMD EPYC), summing to 43 s.", "BoltzTraP2, band interpolation and Boltzmann transport (6 atoms, 6 bands, 739 irreducible k-points): 27 s on 4 vCPUs (AMD EPYC).", "Together these used 14 vCPU-minutes."]}}